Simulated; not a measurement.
{"material": "amorphous Si₈₅Sc₉Ta₆ oxynitride with 18% N", "family": "silicate, aluminate and oxynitride glasses", "design": {"Al": 0, "Mg": 0, "Sr": 0, "La": 0, "Y": 0, "Sc": 9, "Ta": 6, "Ti": 0, "nitrogen": 18}, "nominal_atomic_percent": {"Si": 30.13, "Sc": 3.19, "Ta": 2.13, "O": 52.93, "N": 11.62}, "method": "One small cell of this glass, which a learned potential quenched from the melt. r²SCAN in the DFT code relaxed the atoms without spin, in a cell whose volume the potential had set, and HSE06 was run on the result. A gap lies between a cell's highest filled and lowest empty levels at Γ, so tail and defect states count. The formation energy is from the elements' crystals and O₂ and N₂ molecules, with no correction. The quench is many orders of magnitude faster than any real melt's, and the glass has no hydrogen or pores, so a deposited film may be denser or lighter. This composition may crystallise, unmix or lose nitrogen when it is really melted.", "check_against_measurements": "None of these values has been checked against measurements.", "atoms_in_the_cell": {"N": 10, "O": 43, "Sc": 2, "Si": 25, "Ta": 2}, "shows_crystalline_order": false, "formation_energy_ev_per_atom": -2.549, "r2scan_gap_ev": 3.043, "hse06_gap_ev": 4.239, "relaxation": {"converged": true, "steps": 8, "energy_change_ev": -0.108, "largest_force_left_ev_per_angstrom": 0.043}, "structure_from_the_learned_potential": {"cubic_cell_side_angstrom": 10.456, "positions_angstrom": {"N": [[3.898, 0.028, 7.302], [0.807, 3.934, 1.371], [2.778, 10.099, 1.96], [7.622, 0.149, 1.075], [5.166, 0.083, 10.085], [5.59, 1.739, 7.891], [3.748, 9.845, 4.671], [0.707, 6.168, 10.179], [7.291, 6.18, 9.827], [4.559, 6.148, 0.206]], "O": [[3.27, 4.972, 2.299], [10.417, 8.4, 9.752], [0.022, 2.629, 5.444], [7.365, 9.38, 8.928], [7.261, 7.287, 7.146], [8.713, 5.587, 5.965], [5.488, 1.56, 5.248], [9.031, 7.036, 1.333], [0.963, 8.053, 1.774], [2.991, 2.454, 1.763], [0.757, 5.287, 5.515], [9.75, 4.324, 3.551], [1.569, 9.311, 6.321], [7.98, 1.902, 5.941], [0.815, 9.668, 3.787], [10.352, 6.672, 7.631], [10.135, 7.817, 5.269], [8.627, 4.464, 1.092], [9.758, 0.003, 5.72], [3.904, 5.671, 8.099], [6.461, 4.445, 7.133], [3.173, 1.423, 9.723], [10.428, 3.826, 9.184], [1.8, 3.533, 3.87], [9.812, 1.721, 7.709], [9.413, 1.563, 10.146], [4.031, 7.84, 2.698], [5.212, 5.862, 4.206], [6.656, 5.988, 2.006], [2.601, 4.267, 9.86], [6.219, 8.331, 0.54], [3.755, 7.857, 6.459], [5.551, 1.91, 1.706], [7.324, 0.968, 3.592], [6.319, 9.747, 6.574], [5.221, 7.864, 8.587], [5.3, 10.061, 2.433], [2.33, 7.712, 8.582], [7.879, 3.295, 8.762], [5.236, 3.814, 9.408], [6.918, 3.579, 4.228], [9.25, 2.151, 2.167], [0.003, 10.428, 1.434]], "Sc": [[6.752, 5.2, 5.225], [8.036, 5.635, 7.998]], "Si": [[6.255, 3.253, 8.255], [4.054, 4.93, 9.584], [5.345, 0.642, 6.553], [6.938, 2.072, 4.71], [9.697, 3.705, 2.042], [6.62, 8.625, 7.688], [9.186, 0.9, 1.121], [4.36, 0.825, 8.77], [1.04, 4.515, 10.24], [3.924, 9.421, 3.127], [10.448, 7.421, 0.668], [3.198, 9.401, 6.13], [10.12, 6.386, 6.007], [6.499, 0.715, 2.252], [5.856, 7.05, 10.086], [2.228, 3.734, 2.326], [6.658, 9.771, 10.362], [9.532, 1.533, 6.151], [9.377, 2.602, 8.958], [0.349, 9.317, 5.27], [7.893, 5.908, 0.952], [0.453, 3.94, 4.635], [0.79, 7.277, 8.88], [3.74, 7.249, 7.921], [1.156, 9.613, 2.221]], "Ta": [[3.922, 0.993, 1.033], [4.74, 6.152, 2.42]]}}, "structure_relaxed_by_dft": {"cubic_cell_side_angstrom": 10.456, "positions_angstrom": {"N": [[3.893, 0.072, 7.287], [0.809, 3.944, 1.386], [2.77, 10.063, 1.949], [7.6, 0.162, 1.061], [5.137, 0.05, 10.077], [5.617, 1.743, 7.91], [3.776, 9.812, 4.657], [0.688, 6.145, 10.168], [7.284, 6.171, 9.837], [4.564, 6.134, 0.228]], "O": [[3.286, 4.963, 2.317], [10.409, 8.377, 9.743], [0.032, 2.627, 5.448], [7.355, 9.367, 8.945], [7.255, 7.307, 7.139], [8.709, 5.601, 5.966], [5.493, 1.574, 5.258], [9.021, 7.028, 1.325], [0.948, 8.032, 1.769], [2.948, 2.417, 1.805], [0.752, 5.297, 5.506], [9.75, 4.303, 3.554], [1.592, 9.307, 6.302], [7.991, 1.896, 5.903], [0.815, 9.674, 3.771], [10.362, 6.678, 7.62], [10.15, 7.819, 5.259], [8.619, 4.454, 1.107], [9.775, 10.455, 5.713], [3.91, 5.661, 8.104], [6.469, 4.458, 7.136], [3.203, 1.482, 9.731], [10.452, 3.789, 9.186], [1.802, 3.541, 3.877], [9.803, 1.708, 7.705], [9.399, 1.546, 10.134], [4.101, 7.832, 2.677], [5.205, 5.859, 4.239], [6.678, 5.987, 2.052], [2.614, 4.267, 9.878], [6.231, 8.311, 0.571], [3.788, 7.872, 6.49], [5.534, 1.956, 1.646], [7.304, 1.021, 3.548], [6.314, 9.757, 6.584], [5.229, 7.854, 8.62], [5.242, 10.145, 2.383], [2.327, 7.701, 8.596], [7.897, 3.317, 8.756], [5.243, 3.817, 9.406], [6.893, 3.591, 4.219], [9.261, 2.14, 2.157], [10.435, 10.399, 1.416]], "Sc": [[6.753, 5.197, 5.226], [8.023, 5.67, 8.003]], "Si": [[6.268, 3.259, 8.263], [4.068, 4.932, 9.591], [5.354, 0.661, 6.57], [6.925, 2.085, 4.701], [9.695, 3.698, 2.047], [6.611, 8.639, 7.7], [9.172, 0.89, 1.112], [4.366, 0.833, 8.776], [1.044, 4.498, 10.246], [3.923, 9.415, 3.108], [10.437, 7.403, 0.654], [3.223, 9.409, 6.123], [10.118, 6.392, 5.999], [6.476, 0.768, 2.211], [5.845, 7.044, 10.104], [2.235, 3.732, 2.338], [6.625, 9.757, 10.366], [9.538, 1.529, 6.143], [9.374, 2.593, 8.956], [0.368, 9.313, 5.256], [7.882, 5.899, 0.964], [0.454, 3.945, 4.643], [0.792, 7.263, 8.879], [3.742, 7.243, 7.94], [1.146, 9.595, 2.199]], "Ta": [[3.905, 0.993, 1.031], [4.758, 6.133, 2.457]]}}, "run_times": ["a learned potential's quench at 7 K/ps in LAMMPS, 4 melts to a run, 4 runs (400 to 403 atoms): 4,256 to 4,363 s each on 4 vCPUs (AMD EPYC).", "a learned potential's quench of 6 small cells in LAMMPS (79 atoms): 202 s on 4 vCPUs (AMD EPYC).", "r²SCAN relaxation, 6 runs (79 to 82 atoms): 43 to 131 s each on 16 vCPUs (AMD EPYC, Intel Xeon).", "r²SCAN single point, 6 runs (79 to 82 atoms): 9 to 15 s each on 16 vCPUs (AMD EPYC, Intel Xeon).", "HSE06 single point, 6 runs (79 to 82 atoms): 13 to 27 s each on 16 vCPUs (AMD EPYC, Intel Xeon)."]}